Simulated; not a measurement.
{"formula": "Zr2(PO4)2(SeO4)", "space_group": "Cc", "property": "surface energy and band edges", "of": {"face": "(1 0 0)", "terminations": ["O, with O at 1.16 Å and PO at 1.29 Å beneath it as cut", "O, with O at 1.01 Å and OSe at 1.24 Å beneath it as cut"]}, "method": {"name": "r²SCAN on a slab", "program": "dft"}, "notes": ["The cut breaks 4.8 Zr–O (2.07 to 2.10 Å) bonds per nm², for the two new faces together.", "The slab's two sides differ, so its energy and stress are their means, and any pair of numbers is in the order of the terminations.", "The slab is bare and stoichiometric. A learned potential (PET-OMat) chose its cut.", "The remaining notes are on the crystal's structure and ground state.", "The gap in r²SCAN is typically 20 to 30% too narrow, by our tests."], "caution": "Some of these results are doubtful; see the notes after them.", "values": {"mean_surface_energy_J_per_m2": null, "ionisation_energy_eV": null, "electron_affinity_eV": null}, "structure": {"cell": {"a": 15.538, "b": 9.019, "c": 9.275, "beta": 124.07}, "sites": [["Zr", "4a", 0, 0.2306, 0], ["Zr", "4a", 0.2155, 0.2543, 0.6441], ["P", "4a", 0.1124, 0.0274, 0.8272], ["P", "4a", 0.2472, 0.3933, 0.3257], ["Se", "4a", 0.4588, 0.0964, 0.8075], ["O", "4a", 0.0332, 0.068, 0.1702], ["O", "4a", 0.0485, 0.1234, 0.8715], ["O", "4a", 0.0617, 0.3231, 0.4692], ["O", "4a", 0.1473, 0.3209, 0.1747], ["O", "4a", 0.1702, 0.1279, 0.7764], ["O", "4a", 0.1859, 0.072, 0.4809], ["O", "4a", 0.2422, 0.4389, 0.7904], ["O", "4a", 0.2549, 0.368, 0.4967], ["O", "4a", 0.3447, 0.3296, 0.3446], ["O", "4a", 0.3646, 0.1668, 0.8156], ["O", "4a", 0.463, 0.0821, 0.3317], ["O", "4a", 0.4433, 0.127, 0.6218]], "relaxed_in": "r²SCAN", "starting_structure": "a guess, made by putting other elements into another crystal's structure, and relaxing or resizing it with learned potentials", "slab": {"atoms": 102, "thickness_A": 19.3, "surface_cell": {"a": 9.02, "b": 9.28, "gamma": 90.0}}}, "ground_state": {"method": "r²SCAN", "program": "dft", "energy_above_hull_meV_per_atom": 0, "magnetic_order": "none"}, "notes_on_the_results": {"notes": ["As cut, the slab has an electric field inside, from a polar cut or from charge that passes between its sides, and it wasn't relaxed. Another termination of this face needn't have one. Such a field tilts a slab's levels, and makes its energy depend on its thickness. So its figures are unreliable, and none is given as a value."], "on_the_method": {"known_error": "None applies, since it gives no value."}}, "run_times": {"this_property": ["The learned potential PET-OMat, first guess at the structure, which DFT may not use (34 atoms): 16 s on 4 vCPUs (AMD EPYC).", "The learned potential PET-OMat, screening and relaxations of candidate slabs, 6 runs: from 2.7 min (at most 128 atoms, 1 face) to 19 min (at most 128 atoms, 13 faces) on 16 vCPUs (AMD EPYC), summing to 41 min.", "r²SCAN single point, 21 runs: from 18 s (34 atoms, 36 k-points) to 13 min (170 atoms, 35 k-points, cell with vacuum) on 16 vCPUs (Intel Xeon), summing to 79 min.", "r²SCAN relaxation in a fixed cell, 2 runs (4 k-points, cell with vacuum, 7 steps): 54 s (68 atoms) and 63 s (102 atoms) on 16 vCPUs (Intel Xeon).", "r²SCAN single point with band energies (102 atoms, 9 k-points, bands at 20 k-points, cell with vacuum): 3.8 min on 16 vCPUs (Intel Xeon).", "r²SCAN single point with band energies, 2 runs (34 atoms, bands at 1 k-point): 29 s (12 k-points) and 34 s (16 k-points) on 4 vCPUs (Intel Xeon).", "HSE06 single point with band energies (34 atoms, 12 k-points, bands at 1 k-point): 83 s on 16 vCPUs (Intel Xeon).", "HSE06 single point (68 atoms, 4 k-points, cell with vacuum): 3.0 min on 16 vCPUs (Intel Xeon).", "Together these used 35 vCPU-hours.", "These runs were for 6 cuts of its faces together."]}}